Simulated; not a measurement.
{"material": "P2₁/m ZrSe₃(001) on F-43m BAs(110)", "family": "junctions of semiconductors and insulators", "design": {"substrate": "BAs", "film": "ZrSe3", "fit": 1}, "method": "One abrupt interface between two stoichiometric slabs in vacuum, at 0 K, with the film strained to the substrate. Indices are on the axes of each space group's standard setting. Each crystal was relaxed beforehand in r²SCAN+rVV10 in VASP. The learned potential PET-MAD ranked its faces and endings, and with D3 chose the arrangement, and but for magnetic metals and some other magnets set the film's thinning and inner displacements and each slab's far face, which DFT holds as they are. r²SCAN+rVV10 in our DFT code (PAW, 480 eV, dipole correction) relaxed up to 6 Å on each side of the interface, and the same atoms of each slab alone, for up to three pairs of endings. The values are those of the pair with the highest work of separation less the cost of its two cuts, which is the potential's less what the bare slabs gain in DFT. Band edges are those of the unstrained bulk crystals in HSE06, plus any spin–orbit shift from r²SCAN in VASP, lined up by the atoms' potentials in each slab's middle, and followed to the interface along any field there.", "check_against_measurements": {"summary": "The valence offsets were compared with published measurements on 103 pairs, whatever face was measured, and the conduction offsets on 40, many of them derived from measured gaps. They were 0.91 and 0.93 eV off (root mean square). Half of the valence offsets were within 0.38 eV, but 19 missed by over 1 eV, and the worst by 3.9 eV. Sorted afterwards, those with a face that is said to be made neutral by a partly filled plane, or with a warning of a field, did no better than predicting no change, and those with a gap of over 6 eV were about 1.2 eV off. The work and the dipole are unchecked. About a fifth of the library was added after this comparison: most of its magnets, ordered alloys and semimetals, every crystal of over 24 atoms, and those with Pr, Nd or a noble gas.", "properties": {"valence offset": {"bar": "missed, with a mean error in a change of 0.92 eV, against a bar of 0.35 and 1.76 for predicting no change", "least_change_taken_as_resolved": "0.95 eV"}, "conduction offset": {"bar": "missed, with a mean error in a change of 0.70 eV, against a bar of 0.35 and 1.42 for predicting no change", "least_change_taken_as_resolved": "0.95 eV"}}}, "known_limit": "Our DFT code often warns that a k-mesh, which is shifted off Γ, lacks the crystal's symmetry. For 107 bulk crystals with that warning, the HSE06 gaps were within 0.1 eV of VASP's. Its effect on the slabs is untested.", "warnings": ["Nothing tests how far the two crystals would react in time, or whether this interface could be grown. Other faces, endings or oxygen contents can give very different values."], "caution": "Some of these results are doubtful; see the notes after them.", "substrate": {"formula": "BAs", "space_group": "F-43m", "lattice_lengths_A": [4.78, 4.78, 4.78], "face": "(110)", "cells_in_the_ending": 1, "outer_planes_before_relaxing": "BAs, BAs at 1.7 Å", "on_the_relaxed_bare_face": "each element's outermost atom lies at a depth of 0.0 Å for As and 0.5 Å for B", "hse06_gap_eV": 1.75, "r2scan_rvv10_gap_without_spin_orbit_coupling_eV": 1.34, "spin_orbit_coupling_included": true, "bare_ionisation_energy_eV": 5.45, "bare_electron_affinity_eV": 3.69}, "film": {"formula": "ZrSe3", "space_group": "P2_1/m", "lattice_lengths_A": [5.418, 3.761, 9.544], "face": "(001)", "cells_in_the_ending": 1, "outer_planes_before_relaxing": "Se₂, Zr at 1.7 Å, Se at 2.6 Å", "on_the_relaxed_bare_face": "each element's outermost atom lies at a depth of 0.0 Å for Se and 1.6 Å for Zr", "note": "The lattice lengths are the unstrained crystal's, and the bare levels the strained film's.", "hse06_gap_eV": 0.95, "r2scan_rvv10_gap_without_spin_orbit_coupling_eV": 0.56, "spin_orbit_coupling_included": true, "bare_ionisation_energy_eV": 5.79, "bare_electron_affinity_eV": 4.84}, "fit": "3 cells of ZrSe₃(001) on 4 of BAs(110), with [1-10] along [1-10], in 64.6 Å² and 184 atoms; the film is strained by +3.8% and +1.9% in the plane and −1.2% along its normal", "values": {"valence_offset_eV": -0.44, "conduction_offset_eV": -1.25, "work_of_separation_J_per_m2": 0.44, "shortest_distance_across_A": 2.01, "interface_dipole_eV": -0.11, "alignment": "staggered (type II), with the lower conduction edge in ZrSe₃ and the higher valence edge in BAs"}, "standard_errors": {"valence_offset_eV": 0.2, "conduction_offset_eV": 0.2, "interface_dipole_eV": 0.2}, "definitions": {"valence_offset_eV": "The film's valence edge less the substrate's.", "conduction_offset_eV": "The film's conduction edge less the substrate's.", "work_of_separation_J_per_m2": "The energy to part the interface into two relaxed slabs, with the film still strained.", "shortest_distance_across_A": "The shortest distance between an atom of the substrate and one of the film.", "interface_dipole_eV": "How far joining raises the film's levels against the substrate's, from where a common vacuum level puts them.", "standard_errors": "Rough allowances for tied endings, a field in a slab, charge in r²SCAN's bands or a semimetal's gap on the k-mesh. They aren't statistical, and leave out the method's own error."}, "search": ["the learned potential PET-MAD, with D3's dispersion, relaxed 32 placings, and has a work of separation of 0.50 J/m² for this one", "BAs ends, before relaxing and in one cell of its face, in BAs, BAs at 1.7 Å", "ZrSe₃ ends, before relaxing and in one cell of its face, in Se₂, Zr at 1.7 Å, Se at 2.6 Å"], "other_endings": [], "bonding": "shortest distance across 2.01 Å (Se–B, the film's atom first); contacts within 1.17 times their covalent radii and 0.7 Å of both atoms' shortest: Se–B 6.2 per nm² at 2.01–2.11 Å, Se–As 3.1 per nm² at 2.40–2.41 Å, Zr–As 1.5 per nm² at 2.94 Å", "structure": {"cell_A": [[6.761, 0.0, 0.0], [0.0, 9.561, 0.0], [0.0, 0.0, 64.0]], "symbols": "B As B As B As B As B As B As B As B As B As B As B As B As B As B As B As B As B As B As B As B As B As B As B As B As B As B As B As B As B As B As B As B As B As B As B As B As B As B As B As B As B As B As B As B As B As B As B As B As B As B As B As B As B As B As B As B As Se Se Zr Se Se Zr Se Se Se Se Zr Se Se Zr Se Se Se Se Zr Se Se Zr Se Se Se Se Zr Se Se Zr Se Se Se Se Zr Se Se Zr Se Se Se Se Zr Se Se Zr Se Se Se Se Zr Se Se Zr Se Se Se Se Zr Se Se Zr Se Se Se Se Zr Se Se Zr Se Se", "substrate_atoms": 112, "positions_from_the_learned_potential_A": [[1.69, 2.12, 8.13], [6.76, 1.12, 7.6], [6.76, 4.78, 9.43], [1.69, 3.61, 9.44], [1.69, 2.38, 11.15], [0.0, 1.19, 11.13], [0.0, 0.0, 12.82], [1.69, 3.59, 12.82], [1.69, 2.39, 14.51], [0.0, 1.2, 14.51], [0.0, 0.0, 16.2], [1.69, 3.59, 16.2], [1.69, 2.39, 17.89], [0.0, 1.2, 17.89], [0.0, 4.78, 19.58], [1.69, 3.59, 19.58], [1.69, 2.39, 21.27], [0.0, 1.2, 21.27], [0.0, 0.0, 22.96], [1.69, 3.59, 22.96], [1.69, 2.39, 24.65], [0.0, 1.2, 24.65], [0.01, 0.01, 26.34], [1.69, 3.59, 26.36], [1.71, 2.37, 28.06], [6.75, 1.23, 28.01], [6.71, 9.55, 29.64], [1.71, 3.71, 29.68], [1.69, 6.9, 8.13], [6.76, 5.9, 7.6], [6.76, 9.56, 9.43], [1.69, 8.39, 9.44], [1.69, 7.16, 11.15], [0.0, 5.97, 11.13], [0.0, 4.78, 12.82], [1.69, 8.37, 12.82], [1.69, 7.17, 14.51], [0.0, 5.98, 14.51], [0.0, 4.78, 16.2], [1.69, 8.37, 16.2], [1.69, 7.17, 17.89], [0.0, 5.98, 17.89], [0.0, 9.56, 19.58], [1.69, 8.37, 19.58], [1.69, 7.17, 21.27], [0.0, 5.98, 21.27], [0.0, 4.78, 22.96], [1.69, 8.37, 22.96], [1.69, 7.17, 24.65], [0.0, 5.98, 24.65], [6.76, 4.78, 26.36], [1.68, 8.36, 26.33], [1.68, 7.14, 28.03], [6.73, 5.99, 28.05], [6.65, 4.7, 29.66], [1.7, 8.48, 29.58], [5.07, 2.12, 8.13], [3.38, 1.12, 7.6], [3.38, 4.78, 9.43], [5.07, 3.61, 9.44], [5.07, 2.38, 11.15], [3.38, 1.19, 11.13], [3.38, 0.0, 12.82], [5.07, 3.59, 12.82], [5.07, 2.39, 14.51], [3.38, 1.2, 14.51], [3.38, 0.0, 16.2], [5.07, 3.59, 16.2], [5.07, 2.39, 17.89], [3.38, 1.2, 17.89], [3.38, 4.78, 19.58], [5.07, 3.59, 19.58], [5.07, 2.39, 21.27], [3.38, 1.2, 21.27], [3.38, 0.0, 22.96], [5.07, 3.59, 22.96], [5.07, 2.39, 24.65], [3.38, 1.2, 24.65], [3.37, 9.55, 26.32], [5.07, 3.59, 26.31], [5.05, 2.37, 27.94], [3.4, 1.18, 27.98], [3.46, 9.52, 29.65], [5.04, 3.43, 29.64], [5.07, 6.9, 8.13], [3.38, 5.9, 7.6], [3.38, 9.56, 9.43], [5.07, 8.39, 9.44], [5.07, 7.16, 11.15], [3.38, 5.97, 11.13], [3.38, 4.78, 12.82], [5.07, 8.37, 12.82], [5.07, 7.17, 14.51], [3.38, 5.98, 14.51], [3.38, 4.78, 16.2], [5.07, 8.37, 16.2], [5.07, 7.17, 17.89], [3.38, 5.98, 17.89], [3.38, 9.56, 19.58], [5.07, 8.37, 19.58], [5.07, 7.17, 21.27], [3.38, 5.98, 21.27], [3.38, 4.78, 22.96], [5.07, 8.37, 22.96], [5.07, 7.17, 24.65], [3.38, 5.98, 24.65], [3.38, 4.78, 26.33], [5.08, 8.37, 26.33], [5.07, 7.17, 28.01], [3.39, 6.0, 27.99], [3.49, 4.78, 29.62], [5.12, 8.28, 29.72], [5.4, 7.69, 56.39], [2.8, 9.53, 56.4], [2.97, 2.23, 54.8], [5.23, 0.64, 53.82], [1.85, 0.64, 52.85], [4.1, 8.6, 51.89], [4.24, 1.26, 50.3], [6.21, 0.03, 50.26], [1.9, 0.52, 47.06], [3.88, 8.86, 47.03], [4.01, 1.51, 45.44], [6.26, 9.47, 44.48], [2.88, 9.48, 43.49], [5.13, 7.88, 42.53], [5.26, 0.54, 40.94], [2.73, 2.49, 40.9], [2.93, 9.36, 37.71], [4.9, 8.13, 37.67], [5.03, 0.78, 36.08], [2.75, 2.33, 35.13], [3.82, 8.81, 34.12], [1.66, 0.74, 33.17], [6.35, 0.66, 31.53], [3.38, 1.13, 31.28], [0.89, 1.32, 56.39], [5.05, 3.16, 56.4], [5.23, 5.42, 54.8], [0.72, 3.82, 53.82], [4.1, 3.82, 52.85], [6.36, 2.23, 51.89], [6.49, 4.45, 50.3], [1.7, 3.21, 50.26], [4.15, 3.71, 47.06], [6.13, 2.48, 47.03], [6.26, 4.69, 45.44], [1.75, 3.1, 44.48], [5.13, 3.1, 43.49], [0.62, 1.5, 42.53], [0.76, 3.72, 40.94], [4.98, 5.67, 40.9], [5.18, 2.98, 37.71], [0.4, 1.76, 37.67], [0.52, 3.97, 36.08], [5.09, 5.75, 34.95], [6.1, 2.4, 34.18], [3.99, 3.96, 33.37], [1.62, 3.34, 32.05], [6.2, 5.17, 31.7], [3.15, 4.51, 56.39], [0.55, 6.34, 56.4], [0.72, 8.61, 54.8], [2.98, 7.01, 53.82], [6.36, 7.01, 52.85], [1.85, 5.42, 51.89], [1.98, 7.64, 50.3], [3.96, 6.4, 50.26], [6.41, 6.9, 47.06], [1.62, 5.67, 47.03], [1.75, 7.88, 45.44], [4.01, 6.28, 44.48], [0.62, 6.29, 43.49], [2.88, 4.69, 42.53], [3.01, 6.91, 40.94], [0.48, 8.86, 40.9], [0.67, 6.17, 37.71], [2.65, 4.94, 37.67], [2.78, 7.16, 36.08], [0.39, 8.67, 34.92], [1.78, 5.49, 34.23], [5.79, 7.7, 32.61], [3.81, 5.87, 31.43], [1.59, 7.66, 31.82]], "relaxed_positions_A": [[1.69, 2.12, 8.13], [6.76, 1.12, 7.6], [6.76, 4.78, 9.43], [1.69, 3.61, 9.44], [1.69, 2.38, 11.15], [0.0, 1.19, 11.13], [0.0, 0.0, 12.82], [1.69, 3.59, 12.82], [1.69, 2.39, 14.51], [0.0, 1.2, 14.51], [0.0, 0.0, 16.2], [1.69, 3.59, 16.2], [1.69, 2.39, 17.89], [0.0, 1.2, 17.89], [0.0, 4.78, 19.58], [1.69, 3.59, 19.58], [1.69, 2.39, 21.27], [0.0, 1.2, 21.27], [0.0, 0.0, 22.96], [1.69, 3.59, 22.96], [1.69, 2.39, 24.65], [0.0, 1.2, 24.65], [0.01, 0.01, 26.35], [1.7, 3.59, 26.35], [1.71, 2.38, 28.06], [6.76, 1.23, 28.02], [6.72, 9.56, 29.65], [1.71, 3.73, 29.68], [1.69, 6.9, 8.13], [6.76, 5.9, 7.6], [6.76, 9.56, 9.43], [1.69, 8.39, 9.44], [1.69, 7.16, 11.15], [0.0, 5.97, 11.13], [0.0, 4.78, 12.82], [1.69, 8.37, 12.82], [1.69, 7.17, 14.51], [0.0, 5.98, 14.51], [0.0, 4.78, 16.2], [1.69, 8.37, 16.2], [1.69, 7.17, 17.89], [0.0, 5.98, 17.89], [0.0, 9.56, 19.58], [1.69, 8.37, 19.58], [1.69, 7.17, 21.27], [0.0, 5.98, 21.27], [0.0, 4.78, 22.96], [1.69, 8.37, 22.96], [1.69, 7.17, 24.65], [0.0, 5.98, 24.65], [6.76, 4.78, 26.36], [1.68, 8.36, 26.34], [1.68, 7.14, 28.04], [6.73, 5.98, 28.07], [6.65, 4.7, 29.7], [1.69, 8.47, 29.62], [5.07, 2.12, 8.13], [3.38, 1.12, 7.6], [3.38, 4.78, 9.43], [5.07, 3.61, 9.44], [5.07, 2.38, 11.15], [3.38, 1.19, 11.13], [3.38, 0.0, 12.82], [5.07, 3.59, 12.82], [5.07, 2.39, 14.51], [3.38, 1.2, 14.51], [3.38, 0.0, 16.2], [5.07, 3.59, 16.2], [5.07, 2.39, 17.89], [3.38, 1.2, 17.89], [3.38, 4.78, 19.58], [5.07, 3.59, 19.58], [5.07, 2.39, 21.27], [3.38, 1.2, 21.27], [3.38, 0.0, 22.96], [5.07, 3.59, 22.96], [5.07, 2.39, 24.65], [3.38, 1.2, 24.65], [3.37, 9.55, 26.32], [5.07, 3.59, 26.32], [5.05, 2.39, 27.97], [3.4, 1.18, 27.99], [3.45, 9.52, 29.66], [5.04, 3.42, 29.72], [5.07, 6.9, 8.13], [3.38, 5.9, 7.6], [3.38, 9.56, 9.43], [5.07, 8.39, 9.44], [5.07, 7.16, 11.15], [3.38, 5.97, 11.13], [3.38, 4.78, 12.82], [5.07, 8.37, 12.82], [5.07, 7.17, 14.51], [3.38, 5.98, 14.51], [3.38, 4.78, 16.2], [5.07, 8.37, 16.2], [5.07, 7.17, 17.89], [3.38, 5.98, 17.89], [3.38, 9.56, 19.58], [5.07, 8.37, 19.58], [5.07, 7.17, 21.27], [3.38, 5.98, 21.27], [3.38, 4.78, 22.96], [5.07, 8.37, 22.96], [5.07, 7.17, 24.65], [3.38, 5.98, 24.65], [3.38, 4.78, 26.33], [5.08, 8.37, 26.34], [5.06, 7.17, 28.02], [3.39, 5.99, 27.99], [3.49, 4.79, 29.64], [5.12, 8.29, 29.74], [5.45, 7.72, 56.38], [2.84, 9.55, 56.39], [3.02, 2.25, 54.79], [5.28, 0.66, 53.81], [1.89, 0.66, 52.84], [4.15, 8.63, 51.88], [4.28, 1.29, 50.29], [6.26, 0.05, 50.25], [1.94, 0.55, 47.06], [3.92, 8.88, 47.02], [4.05, 1.53, 45.43], [6.3, 9.49, 44.47], [2.92, 9.5, 43.48], [5.17, 7.9, 42.52], [5.31, 0.56, 40.93], [2.78, 2.51, 40.89], [2.97, 9.38, 37.7], [4.95, 8.15, 37.66], [5.08, 0.8, 36.07], [2.81, 2.36, 35.13], [3.86, 8.85, 34.13], [1.64, 0.75, 33.2], [6.35, 0.73, 31.52], [3.32, 1.16, 31.28], [0.94, 1.34, 56.38], [5.1, 3.18, 56.39], [5.27, 5.44, 54.79], [0.77, 3.84, 53.81], [4.15, 3.85, 52.84], [6.4, 2.25, 51.88], [6.54, 4.47, 50.29], [1.75, 3.23, 50.25], [4.2, 3.73, 47.06], [6.18, 2.51, 47.02], [6.3, 4.72, 45.43], [1.8, 3.12, 44.47], [5.17, 3.12, 43.48], [0.67, 1.53, 42.52], [0.8, 3.75, 40.93], [5.03, 5.7, 40.89], [5.22, 3.01, 37.7], [0.44, 1.78, 37.66], [0.57, 3.99, 36.07], [5.12, 5.75, 34.96], [6.14, 2.42, 34.18], [4.04, 3.99, 33.33], [1.65, 3.34, 32.06], [6.33, 5.17, 31.73], [3.19, 4.53, 56.38], [0.59, 6.37, 56.39], [0.76, 8.63, 54.79], [3.02, 7.03, 53.81], [6.4, 7.03, 52.84], [1.89, 5.44, 51.88], [2.03, 7.66, 50.29], [4.0, 6.42, 50.25], [6.45, 6.92, 47.06], [1.67, 5.69, 47.02], [1.8, 7.9, 45.43], [4.05, 6.31, 44.47], [0.67, 6.31, 43.48], [2.92, 4.71, 42.52], [3.06, 6.93, 40.93], [0.52, 8.88, 40.89], [0.72, 6.19, 37.7], [2.7, 4.97, 37.66], [2.82, 7.18, 36.07], [0.39, 8.66, 34.93], [1.83, 5.52, 34.24], [5.76, 7.7, 32.55], [3.77, 5.9, 31.41], [1.59, 7.76, 31.9]], "largest_force_eV_per_A": 0.044}, "notes_on_the_results": {"warnings": ["In r²SCAN's narrower gaps the two crystals' bands overlap, so charge that passes between them may make the offsets too small.", "The crystals have begun to react or mix, and the values include that. These atoms have lost at least half of their shortest bonds to their own crystal, and are bonded to the other: 1 Se of ZrSe₃ (from Se to B)."]}, "run_times": ["structure search with the learned potential PET-MAD and D3 (184 atoms): 353 s on 16 vCPUs (Intel Xeon).", "r²SCAN+rVV10 potentials and edges of a bulk crystal in our DFT code, 2 runs (2 to 8 atoms): 4 to 10 s each on 16 vCPUs (AMD EPYC).", "HSE06 band edges of a bulk crystal in our DFT code, 2 runs (2 to 8 atoms): 8 to 9 s each on 16 vCPUs (AMD EPYC, Intel Xeon).", "r²SCAN+rVV10 relaxation of a slab in our DFT code, 3 runs (72 to 184 atoms): 120 to 3,574 s each on 16 vCPUs (AMD EPYC, Intel Xeon).", "r²SCAN+rVV10 single point of a slab in our DFT code, 3 runs (72 to 184 atoms): 55 to 340 s each on 16 vCPUs (AMD EPYC, Intel Xeon)."]}